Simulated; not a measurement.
{"formula": "La8As3Se5", "space_group": "R-3m", "property": "plasma frequency and Fermi velocity", "method": {"name": "r²SCAN+rVV10", "program": "The DFT code and BoltzTraP2 26.3.1", "known_error": "In our tests on 28 metals, its plasma frequencies missed the measured ones by 13% in the median and were mostly too high, most of all in the magnets Fe and FeSn, at 1.7 and 2.6 times the measured."}, "notes": ["BoltzTraP2 interpolated the bands from 15457 irreducible k-points. The sums over the Fermi surface are at 300 K, without spin–orbit coupling. The plasma frequency is Drude's, unscreened. All electrons are taken to have one mean free path λ, which isn't calculated. Correlations that make electrons heavier are left out."], "structure": {"cell": {"a": 8.643, "c": 21.245}, "sites": [["La", "6c", 0, 0, 0.2471], ["La", "18h", 0.1646, 0.8354, 0.0856], ["As", "9d", 0.5, 0, 0.5], ["Se", "3a", 0, 0, 0], ["Se", "3b", 0, 0, 0.5], ["Se", "9e", 0.5, 0, 0]], "relaxed_in": "r²SCAN+rVV10", "starting_structure": "a guess, made by putting other elements into another crystal's structure, and relaxing or resizing it with learned potentials"}, "values": {"plasma_frequency_eV": 4.04, "rms_fermi_velocity_1e5_m_per_s": 6.44, "resistivity_times_mean_free_path_1e-16_ohm_m2": 20.2, "lowest_plasma_frequency_eV": 3.92, "highest_plasma_frequency_eV": 4.1, "resistivity_times_mean_free_path_along_best_axis_1e-16_ohm_m2": 19.7, "resistivity_times_mean_free_path_along_worst_axis_1e-16_ohm_m2": 21.3}, "ground_state": {"method": "r²SCAN+rVV10", "program": "dft", "energy_above_hull_meV_per_atom": 1, "magnetic_order": "none"}, "notes_on_the_results": {"notes": ["The plasma frequency is 4.10 eV in the ab plane and 3.92 along c, with a root mean square of 4.04. On their own k-mesh, these sums have 0.43 states per eV and atom at the Fermi level.", "The resistivity times λ is 19.7 × 10⁻¹⁶ Ω m² in the ab plane and 21.3 along c, with a harmonic mean of 20.2."]}, "run_times": {"this_property": ["r²SCAN+rVV10 single point with band energies, 32 runs (16 atoms, 5×5×5 k-mesh): from 17 s (bands at 32 k-points) to 2.9 min (bands at 1,288 k-points) on 16 vCPUs (AMD EPYC), summing to 58 min.", "BoltzTraP2, band interpolation and Boltzmann transport, 6 runs (16 atoms): from 4 s (6 bands, 32 irreducible k-points) to 47 s (7 bands, 2,496 irreducible k-points) on 4 vCPUs (AMD EPYC), summing to 71 s.", "BoltzTraP2, band interpolation and Boltzmann transport, 2 runs (16 atoms, 7 bands): 3.1 min (7,106 irreducible k-points) and 18 min (15,457 irreducible k-points) on 32 vCPUs (Intel Xeon).", "Together these used 27 vCPU-hours."]}}